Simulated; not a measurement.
{"material": "Fm-3m ThSe(100) on C2/m Y₂Si₂O₇(110)", "family": "metals on semiconductors and insulators", "design": {"substrate": "Y2Si2O7", "film": "ThSe", "fit": 1}, "method": "One abrupt interface between two stoichiometric slabs in vacuum, at 0 K, with the film strained to the substrate. Indices are on the axes of each space group's standard setting. Each crystal was relaxed beforehand in r²SCAN+rVV10 in VASP. The learned potential PET-MAD ranked its faces and endings, and with D3 chose the arrangement, and but for magnetic metals and some other magnets set the film's thinning and inner displacements and each slab's far face, which DFT holds as they are. r²SCAN+rVV10 in our DFT code (PAW, 480 eV, dipole correction) relaxed up to 6 Å on each side of the interface, and the same atoms of each slab alone, for up to three pairs of endings. The values are those of the pair with the highest work of separation less the cost of its two cuts, which is the potential's less what the bare slabs gain in DFT. Band edges are those of the unstrained bulk crystals in HSE06, plus any spin–orbit shift from r²SCAN in VASP, lined up by the atoms' potentials in each slab's middle, and followed to the interface along any field there.", "check_against_measurements": {"summary": "The barriers were compared with published measurements on 249 pairs, whatever face was measured and with a pair's two barriers related by its measured gap, and were 0.45 eV off for electrons and 0.53 for holes (root mean square), with the largest misses on wide gaps. Their differences between two substrates under one metal beat predicting none, though for electrons only narrowly without the gaps of over 5 eV, but those between two metals on one substrate didn't: they were 0.44 eV off against 0.38, though 70% of those measured at 0.2 eV or more had the right sign. The works were compared with those of 62 pairs, mostly from liquid drops on ceramics or glass and then raised by 28% (the median by which the solid metals' calculated surface energies exceed their liquids' measured surface tensions), and were 0.76 J/m² too high on average, most of all on nitrides, SiC and diamond, and their differences were worse than predicting none (1.04 against 0.54 J/m²). The dipole is unchecked. Where two metals' barriers were calculated to differ by 0.65 eV or more, the measured difference was typically a third of that, so a ranking of metals is the calculation's, and may not hold in real contacts. The 25 electron barriers that were calculated at 0.6 eV or less, with 1.5 eV or more for holes, were 0.5 eV too low on average. About a fifth of the library was added after this comparison: most of its magnets, ordered alloys and semimetals, every crystal of over 24 atoms, and those with Pr, Nd or a noble gas. Eleven electron barriers with those metals, seven of them Cr's, were then 0.77 eV off, or 0.43 without Cr on BN, which was 2.2 eV too low. Three more were stopped unfinished.", "properties": {"electron barrier": {"bar": "missed, with an error in a change of substrate of 0.63 eV, against a bar of 0.40 and 1.31 for predicting no change", "least_change_taken_as_resolved": "0.65 eV"}, "hole barrier": {"bar": "missed, with an error in a change of substrate of 0.80 eV, against a bar of 0.40 and 1.71 for predicting no change", "least_change_taken_as_resolved": "0.8 eV"}}, "failed": {"a barrier's change between two metals on one substrate": "an error of 0.44 eV, against a bar of 0.40 and 0.38 for predicting no change", "work of separation": "an error in a change of 1.04 J/m², against a bar of 0.45 and 0.54 for predicting no change"}}, "known_limit": "Against measurements of liquid metals on crystals with a gap, this method's works of separation did worse than predicting no change. They are those of ideal, clean faces, and can be many times the measured ones, above all on diamond, SiC and nitrides.", "warnings": ["Nothing tests how far the two crystals would react in time, or whether this interface could be grown. Other faces, endings or oxygen contents can give very different values."], "caution": "Some of these results are doubtful; see the notes after them.", "substrate": {"formula": "Y2Si2O7", "space_group": "C2/m", "lattice_lengths_A": [6.876, 8.965, 4.718], "face": "(110)", "cells_in_the_ending": 1, "outer_planes_before_relaxing": "O₂, Y at 0.4 Å, Si at 0.9 Å, O at 1.6 Å", "on_the_relaxed_bare_face": "each element's outermost atom lies at a depth of 0.0 Å for O, 0.6 Å for Y and 0.9 Å for Si", "hse06_gap_eV": 6.62, "r2scan_rvv10_gap_without_spin_orbit_coupling_eV": 5.37, "spin_orbit_coupling_included": true, "bare_ionisation_energy_eV": 7.84, "bare_electron_affinity_eV": 1.22}, "film": {"formula": "ThSe", "space_group": "Fm-3m", "lattice_lengths_A": [5.926, 5.926, 5.926], "face": "(100)", "cells_in_the_ending": 1, "outer_planes_before_relaxing": "ThSe, ThSe at 3.0 Å", "on_the_relaxed_bare_face": "each element's outermost atom lies at a depth of 0.0 Å for Se and 0.6 Å for Th", "note": "The lattice lengths are the unstrained crystal's, and the bare levels the strained film's.", "bare_work_function_eV": 2.74}, "fit": "6 cells of ThSe(100) on 4 of Y₂Si₂O₇(110), with [03-1] along [001], in 105.8 Å² and 224 atoms; the film is strained by +2.3% and −1.9% in the plane and +0.2% along its normal", "values": {"electron_barrier_eV": 1.41, "hole_barrier_eV": 5.2, "work_of_separation_J_per_m2": 0.9, "shortest_distance_across_A": 2.44, "interface_dipole_eV": 0.1}, "standard_errors": {}, "definitions": {"electron_barrier_eV": "The substrate's conduction edge less the Fermi level.", "hole_barrier_eV": "The Fermi level less the substrate's valence edge.", "work_of_separation_J_per_m2": "The energy to part the interface into two relaxed slabs, with the film still strained.", "shortest_distance_across_A": "The shortest distance between an atom of the substrate and one of the film.", "interface_dipole_eV": "How far joining raises the film's levels against the substrate's, from where a common vacuum level puts them."}, "search": ["the learned potential PET-MAD, with D3's dispersion, relaxed 32 placings, and has a work of separation of 0.92 J/m² for this one", "Y₂Si₂O₇ ends, before relaxing and in one cell of its face, in O₂, Y at 0.4 Å, Si at 0.9 Å, O at 1.6 Å", "ThSe ends, before relaxing and in one cell of its face, in ThSe, ThSe at 3.0 Å"], "other_endings": [], "bonding": "shortest distance across 2.44 Å (Th–O, the film's atom first); contacts within 1.17 times their covalent radii and 0.7 Å of both atoms' shortest: Th–O 6.6 per nm² at 2.44–2.93 Å, Se–Y 4.7 per nm² at 2.88–3.11 Å, Th–Y 0.9 per nm² at 3.54 Å", "structure": {"cell_A": [[-9.435, 0.0, 0.0], [-3.319, -11.211, 0.0], [0.0, 0.0, 46.08]], "symbols": "O O Y Si O O O Si Y O O O O Y Si O O O Si Y O O O O Y Si O O O Si Y O O O O Y Si O O O Si Y O O O O Y Si O O O Si Y O O O O Y Si O O O Si Y O O O O Y Si O O O Si Y O O O O Y Si O O O Si Y O O O O Y Si O O O Si Y O O O O Y Si O O O Si Y O O O O Y Si O O O Si Y O O O O Y Si O O O Si Y O O O O Y Si O O O Si Y O O O O Y Si O O O Si Y O O O O Y Si O O O Si Y O O O O Y Si O O O Si Y O O Th Se Th Se Th Se Th Se Th Se Th Se Th Se Th Se Th Se Th Se Th Se Th Se Th Se Th Se Th Se Th Se Th Se Th Se Th Se Th Se Th Se Th Se Th Se Th Se", "substrate_atoms": 176, "positions_from_the_learned_potential_A": [[-5.9, -5.2, 7.3], [-9.13, -2.88, 7.04], [-7.6, -1.48, 7.65], [-5.24, -3.9, 7.98], [-6.37, -2.92, 8.71], [-4.28, -4.42, 9.24], [-8.29, -1.08, 9.65], [-8.47, -5.49, 10.36], [-6.84, -2.51, 10.85], [-5.69, -0.57, 11.15], [-7.56, -4.59, 11.36], [-5.4, -3.24, 12.5], [-7.99, -1.59, 12.53], [-6.12, -5.32, 12.93], [-4.47, -2.24, 13.4], [-5.4, -1.1, 14.11], [-8.48, -3.13, 14.58], [-6.84, -5.15, 15.04], [-7.76, -4.01, 15.75], [-6.12, -0.93, 16.22], [-4.24, -4.66, 16.62], [-6.84, -3.01, 16.65], [-4.7, -1.68, 17.88], [-7.29, -0.03, 17.91], [-5.42, -3.76, 18.31], [-8.49, -0.68, 18.78], [-8.72, -5.14, 19.49], [-7.78, -1.56, 19.96], [-6.14, -3.59, 20.43], [-7.06, -2.44, 21.13], [-4.72, -4.97, 21.61], [-8.26, -3.1, 22.01], [-6.14, -1.45, 22.03], [-8.7, -0.12, 23.15], [-5.82, -4.17, 23.46], [-4.67, -2.14, 23.62], [-7.08, -4.9, 24.15], [-7.94, -3.74, 24.91], [-7.33, -0.55, 25.21], [-4.85, -1.27, 25.68], [-6.22, -0.78, 26.41], [-8.39, -3.25, 26.95], [-6.42, -2.16, 27.32], [-4.94, -5.18, 26.93], [-10.62, -5.2, 7.3], [-4.41, -2.88, 7.04], [-2.88, -1.48, 7.65], [-9.95, -3.9, 7.98], [-1.65, -2.92, 8.71], [-9.0, -4.42, 9.24], [-3.58, -1.08, 9.65], [-3.76, -5.49, 10.36], [-2.13, -2.51, 10.85], [-0.98, -0.57, 11.15], [-2.84, -4.59, 11.36], [-10.11, -3.24, 12.5], [-3.27, -1.59, 12.53], [-10.83, -5.32, 12.93], [-9.19, -2.24, 13.4], [-0.68, -1.1, 14.11], [-3.76, -3.13, 14.58], [-2.12, -5.15, 15.04], [-3.04, -4.01, 15.75], [-1.4, -0.93, 16.22], [-8.96, -4.66, 16.62], [-2.12, -3.01, 16.65], [-9.41, -1.68, 17.88], [-2.57, -0.03, 17.91], [-10.13, -3.76, 18.31], [-3.77, -0.68, 18.78], [-4.0, -5.14, 19.49], [-3.06, -1.56, 19.96], [-1.42, -3.59, 20.43], [-2.34, -2.44, 21.13], [-9.44, -4.97, 21.61], [-3.54, -3.1, 22.01], [-1.42, -1.45, 22.03], [-3.94, -0.09, 23.12], [-10.59, -4.06, 23.36], [-9.38, -2.2, 23.67], [-2.39, -4.68, 24.21], [-3.27, -3.49, 24.91], [-2.22, -0.32, 25.01], [-9.81, -1.95, 25.89], [-1.52, -0.88, 26.34], [-4.19, -3.14, 26.89], [-2.52, -1.63, 27.38], [-9.61, -5.07, 27.45], [-5.2, -10.81, 7.3], [-8.43, -8.48, 7.04], [-6.9, -7.09, 7.65], [-4.54, -9.51, 7.98], [-5.67, -8.53, 8.71], [-3.58, -10.03, 9.24], [-7.6, -6.68, 9.65], [-7.77, -11.1, 10.36], [-6.15, -8.12, 10.85], [-5.0, -6.18, 11.15], [-6.86, -10.19, 11.36], [-4.7, -8.85, 12.5], [-7.29, -7.19, 12.53], [-5.42, -10.92, 12.93], [-3.77, -7.85, 13.4], [-4.7, -6.7, 14.11], [-7.78, -8.73, 14.58], [-6.14, -10.76, 15.04], [-7.06, -9.61, 15.75], [-5.42, -6.54, 16.22], [-3.54, -10.27, 16.62], [-6.14, -8.61, 16.65], [-4.0, -7.29, 17.88], [-6.59, -5.63, 17.91], [-4.72, -9.36, 18.31], [-7.79, -6.29, 18.78], [-8.02, -10.75, 19.49], [-7.08, -7.17, 19.96], [-5.44, -9.19, 20.43], [-6.36, -8.05, 21.13], [-4.02, -10.58, 21.61], [-7.56, -8.7, 22.01], [-5.44, -7.05, 22.03], [-8.01, -5.75, 23.13], [-5.19, -9.62, 23.35], [-3.97, -7.78, 23.65], [-6.36, -10.4, 24.13], [-7.28, -9.36, 25.02], [-6.67, -6.12, 25.2], [-4.56, -7.58, 25.8], [-5.65, -6.52, 26.43], [-8.16, -8.91, 27.01], [-6.48, -7.45, 27.52], [-4.24, -10.91, 27.26], [-9.92, -10.81, 7.3], [-3.71, -8.48, 7.04], [-2.18, -7.09, 7.65], [-9.25, -9.51, 7.98], [-10.39, -8.53, 8.71], [-8.3, -10.03, 9.24], [-2.88, -6.68, 9.65], [-12.49, -11.1, 10.36], [-10.86, -8.12, 10.85], [-9.71, -6.18, 11.15], [-11.58, -10.19, 11.36], [-9.41, -8.85, 12.5], [-2.57, -7.19, 12.53], [-10.13, -10.92, 12.93], [-8.49, -7.85, 13.4], [-9.41, -6.7, 14.11], [-3.06, -8.73, 14.58], [-10.85, -10.76, 15.04], [-11.78, -9.61, 15.75], [-10.13, -6.54, 16.22], [-8.26, -10.27, 16.62], [-10.85, -8.61, 16.65], [-8.72, -7.29, 17.88], [-1.87, -5.63, 17.91], [-9.44, -9.36, 18.31], [-3.07, -6.29, 18.78], [-3.3, -10.75, 19.49], [-2.36, -7.17, 19.96], [-10.16, -9.19, 20.43], [-11.08, -8.05, 21.13], [-8.74, -10.58, 21.61], [-2.84, -8.7, 22.01], [-10.16, -7.05, 22.03], [-3.3, -5.68, 23.29], [-9.82, -9.78, 23.5], [-8.69, -7.8, 23.72], [-11.1, -10.51, 24.19], [-11.96, -9.35, 24.96], [-1.74, -5.63, 25.36], [-9.41, -7.41, 26.01], [-10.42, -6.26, 26.65], [-3.26, -8.91, 26.92], [-2.17, -6.98, 27.55], [-9.6, -10.61, 27.27], [-6.09, -5.3, 38.44], [-5.26, -2.5, 39.04], [-5.29, -2.44, 35.95], [-6.12, -5.24, 35.59], [-6.14, -5.34, 32.58], [-5.27, -2.55, 32.97], [-5.6, -2.19, 30.08], [-6.34, -4.95, 29.63], [-9.79, -7.17, 38.44], [-8.96, -4.37, 39.04], [-8.99, -4.31, 35.95], [-9.82, -7.11, 35.59], [-9.83, -7.09, 32.56], [-8.96, -4.29, 32.94], [-9.34, -4.63, 30.01], [-9.44, -7.55, 29.58], [-4.05, -9.04, 38.44], [-3.22, -6.24, 39.04], [-3.25, -6.18, 35.95], [-4.08, -8.98, 35.59], [-4.05, -8.93, 32.65], [-3.26, -6.15, 32.89], [-2.92, -6.46, 29.87], [-3.85, -9.27, 29.72], [-7.75, -10.91, 38.44], [-6.92, -8.11, 39.04], [-6.95, -8.05, 35.95], [-7.78, -10.85, 35.59], [-7.83, -10.94, 32.56], [-6.99, -8.14, 32.91], [-6.49, -7.82, 29.98], [-7.59, -10.63, 29.54], [-8.13, -1.57, 38.44], [-10.62, -9.98, 39.04], [-10.64, -9.92, 35.95], [-8.16, -1.51, 35.59], [-8.11, -1.51, 32.56], [-10.64, -9.9, 32.92], [-10.47, -10.27, 29.97], [-8.5, -1.75, 29.53], [-2.39, -3.44, 38.44], [-1.56, -0.63, 39.04], [-1.59, -0.57, 35.95], [-2.42, -3.37, 35.59], [-2.39, -3.41, 32.58], [-1.58, -0.57, 32.62], [-1.76, -0.76, 29.47], [-2.83, -3.54, 29.61]], "relaxed_positions_A": [[-5.9, -5.2, 7.3], [-9.13, -2.88, 7.04], [-7.6, -1.48, 7.65], [-5.24, -3.9, 7.98], [-6.37, -2.92, 8.71], [-4.28, -4.42, 9.24], [-8.29, -1.08, 9.65], [-8.47, -5.49, 10.36], [-6.84, -2.51, 10.85], [-5.69, -0.57, 11.15], [-7.56, -4.59, 11.36], [-5.4, -3.24, 12.5], [-7.99, -1.59, 12.53], [-6.12, -5.32, 12.93], [-4.47, -2.24, 13.4], [-5.4, -1.1, 14.11], [-8.48, -3.13, 14.58], [-6.84, -5.15, 15.04], [-7.76, -4.01, 15.75], [-6.12, -0.93, 16.22], [-4.24, -4.66, 16.62], [-6.84, -3.01, 16.65], [-4.7, -1.68, 17.88], [-7.29, -0.03, 17.91], [-5.42, -3.76, 18.31], [-8.49, -0.68, 18.78], [-8.72, -5.14, 19.49], [-7.78, -1.56, 19.96], [-6.14, -3.59, 20.43], [-7.06, -2.44, 21.13], [-4.72, -4.97, 21.61], [-8.26, -3.1, 22.01], [-6.14, -1.45, 22.03], [-8.69, -0.13, 23.09], [-5.81, -4.16, 23.42], [-4.66, -2.14, 23.65], [-7.06, -4.91, 24.13], [-7.92, -3.76, 24.91], [-7.31, -0.58, 25.11], [-4.83, -1.21, 25.67], [-6.23, -0.76, 26.37], [-8.38, -3.26, 26.96], [-6.42, -2.14, 27.28], [-5.01, -5.11, 26.83], [-10.62, -5.2, 7.3], [-4.41, -2.88, 7.04], [-2.88, -1.48, 7.65], [-9.95, -3.9, 7.98], [-1.65, -2.92, 8.71], [-9.0, -4.42, 9.24], [-3.58, -1.08, 9.65], [-3.76, -5.49, 10.36], [-2.13, -2.51, 10.85], [-0.98, -0.57, 11.15], [-2.84, -4.59, 11.36], [-10.11, -3.24, 12.5], [-3.27, -1.59, 12.53], [-10.83, -5.32, 12.93], [-9.19, -2.24, 13.4], [-0.68, -1.1, 14.11], [-3.76, -3.13, 14.58], [-2.12, -5.15, 15.04], [-3.04, -4.01, 15.75], [-1.4, -0.93, 16.22], [-8.96, -4.66, 16.62], [-2.12, -3.01, 16.65], [-9.41, -1.68, 17.88], [-2.57, -0.03, 17.91], [-10.13, -3.76, 18.31], [-3.77, -0.68, 18.78], [-4.0, -5.14, 19.49], [-3.06, -1.56, 19.96], [-1.42, -3.59, 20.43], [-2.34, -2.44, 21.13], [-9.44, -4.97, 21.61], [-3.54, -3.1, 22.01], [-1.42, -1.45, 22.03], [-3.93, -0.1, 23.09], [-10.59, -4.04, 23.33], [-9.38, -2.19, 23.69], [-2.38, -4.68, 24.19], [-3.25, -3.48, 24.9], [-2.22, -0.37, 24.99], [-9.81, -1.98, 25.88], [-1.48, -0.86, 26.35], [-4.14, -3.11, 26.92], [-2.48, -1.57, 27.41], [-9.56, -5.1, 27.42], [-5.2, -10.81, 7.3], [-8.43, -8.48, 7.04], [-6.9, -7.09, 7.65], [-4.54, -9.51, 7.98], [-5.67, -8.53, 8.71], [-3.58, -10.03, 9.24], [-7.6, -6.68, 9.65], [-7.77, -11.1, 10.36], [-6.15, -8.12, 10.85], [-5.0, -6.18, 11.15], [-6.86, -10.19, 11.36], [-4.7, -8.85, 12.5], [-7.29, -7.19, 12.53], [-5.42, -10.92, 12.93], [-3.77, -7.85, 13.4], [-4.7, -6.7, 14.11], [-7.78, -8.73, 14.58], [-6.14, -10.76, 15.04], [-7.06, -9.61, 15.75], [-5.42, -6.54, 16.22], [-3.54, -10.27, 16.62], [-6.14, -8.61, 16.65], [-4.0, -7.29, 17.88], [-6.59, -5.63, 17.91], [-4.72, -9.36, 18.31], [-7.79, -6.29, 18.78], [-8.02, -10.75, 19.49], [-7.08, -7.17, 19.96], [-5.44, -9.19, 20.43], [-6.36, -8.05, 21.13], [-4.02, -10.58, 21.61], [-7.56, -8.7, 22.01], [-5.44, -7.05, 22.03], [-8.01, -5.75, 23.1], [-5.18, -9.63, 23.33], [-3.97, -7.78, 23.67], [-6.35, -10.43, 24.13], [-7.28, -9.38, 25.0], [-6.64, -6.2, 25.1], [-4.5, -7.57, 25.82], [-5.63, -6.53, 26.4], [-8.16, -8.94, 27.02], [-6.49, -7.46, 27.46], [-4.11, -10.85, 27.13], [-9.92, -10.81, 7.3], [-3.71, -8.48, 7.04], [-2.18, -7.09, 7.65], [-9.25, -9.51, 7.98], [-10.39, -8.53, 8.71], [-8.3, -10.03, 9.24], [-2.88, -6.68, 9.65], [-12.49, -11.1, 10.36], [-10.86, -8.12, 10.85], [-9.71, -6.18, 11.15], [-11.58, -10.19, 11.36], [-9.41, -8.85, 12.5], [-2.57, -7.19, 12.53], [-10.13, -10.92, 12.93], [-8.49, -7.85, 13.4], [-9.41, -6.7, 14.11], [-3.06, -8.73, 14.58], [-10.85, -10.76, 15.04], [-11.78, -9.61, 15.75], [-10.13, -6.54, 16.22], [-8.26, -10.27, 16.62], [-10.85, -8.61, 16.65], [-8.72, -7.29, 17.88], [-1.87, -5.63, 17.91], [-9.44, -9.36, 18.31], [-3.07, -6.29, 18.78], [-3.3, -10.75, 19.49], [-2.36, -7.17, 19.96], [-10.16, -9.19, 20.43], [-11.08, -8.05, 21.13], [-8.74, -10.58, 21.61], [-2.84, -8.7, 22.01], [-10.16, -7.05, 22.03], [-3.29, -5.67, 23.26], [-9.8, -9.78, 23.45], [-8.67, -7.8, 23.75], [-11.08, -10.5, 24.13], [-11.93, -9.33, 24.88], [-1.71, -5.63, 25.33], [-9.42, -7.44, 25.99], [-10.4, -6.26, 26.63], [-3.13, -8.92, 26.91], [-2.16, -6.93, 27.54], [-9.72, -10.57, 27.17], [-6.08, -5.4, 38.38], [-5.25, -2.6, 38.98], [-5.27, -2.54, 35.89], [-6.11, -5.34, 35.53], [-6.18, -5.35, 32.59], [-5.29, -2.56, 32.93], [-5.6, -2.3, 30.04], [-6.31, -5.07, 29.62], [-9.78, -7.27, 38.38], [-8.95, -4.47, 38.98], [-8.97, -4.41, 35.89], [-9.8, -7.21, 35.53], [-9.81, -7.23, 32.54], [-9.04, -4.41, 32.91], [-9.3, -4.67, 29.97], [-9.41, -7.59, 29.53], [-4.04, -9.14, 38.38], [-3.21, -6.34, 38.98], [-3.24, -6.28, 35.89], [-4.07, -9.08, 35.53], [-4.0, -9.05, 32.59], [-3.27, -6.23, 32.88], [-2.94, -6.52, 29.87], [-3.87, -9.32, 29.67], [-7.74, -11.01, 38.38], [-6.91, -8.21, 38.98], [-6.93, -8.14, 35.89], [-7.76, -10.95, 35.53], [-7.73, -10.98, 32.52], [-6.92, -8.18, 32.86], [-6.47, -7.93, 29.91], [-7.66, -10.75, 29.48], [-8.12, -1.67, 38.38], [-10.61, -10.07, 38.98], [-10.63, -10.01, 35.89], [-8.14, -1.6, 35.53], [-8.17, -1.64, 32.53], [-10.61, -10.05, 32.91], [-10.5, -10.29, 29.97], [-8.46, -1.77, 29.52], [-2.38, -3.53, 38.38], [-1.55, -0.73, 38.98], [-1.58, -0.67, 35.89], [-2.41, -3.47, 35.53], [-2.45, -3.45, 32.56], [-1.55, -0.66, 32.76], [-1.77, -0.83, 29.62], [-2.76, -3.65, 29.56]], "largest_force_eV_per_A": 0.051}, "notes_on_the_results": {"warnings": ["The joined cell has rearranged, moving an atom of O in Y₂Si₂O₇ by 1.3 Å, and another search could end elsewhere."]}, "run_times": ["structure search with the learned potential PET-MAD and D3 (224 atoms): 818 s on 16 vCPUs (AMD EPYC).", "r²SCAN+rVV10 potentials and edges of a bulk crystal in our DFT code (11 atoms): 6 s on 16 vCPUs (AMD EPYC).", "HSE06 band edges of a bulk crystal in our DFT code (11 atoms): 8 s on 16 vCPUs (AMD EPYC).", "r²SCAN+rVV10 relaxation of a slab in our DFT code, 3 runs (48 to 224 atoms): 80 to 988 s each on 16 vCPUs (AMD EPYC).", "r²SCAN+rVV10 single point of a slab in our DFT code (224 atoms): 353 s on 60 vCPUs (AMD EPYC).", "r²SCAN+rVV10 single point of a slab in our DFT code, 2 runs (48 to 176 atoms): 111 to 272 s each on 16 vCPUs (AMD EPYC, Intel Xeon)."]}